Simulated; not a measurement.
{"material": "Fm-3m NbC(100) on Fd-3m MgRh₂O₄(100)", "family": "metals on semiconductors and insulators", "design": {"substrate": "MgRh2O4", "film": "NbC", "fit": 1}, "method": "One abrupt interface between two stoichiometric slabs in vacuum, at 0 K, with the film strained to the substrate. Indices are on the axes of each space group's standard setting. Each crystal was relaxed beforehand in r²SCAN+rVV10 in VASP. The learned potential PET-MAD ranked its faces and endings, and with D3 chose the arrangement, and but for magnetic metals and some other magnets set the film's thinning and inner displacements and each slab's far face, which DFT holds as they are. r²SCAN+rVV10 in our DFT code (PAW, 480 eV, dipole correction) relaxed up to 6 Å on each side of the interface, and the same atoms of each slab alone, for up to three pairs of endings. The values are those of the pair with the highest work of separation less the cost of its two cuts, which is the potential's less what the bare slabs gain in DFT. Band edges are those of the unstrained bulk crystals in HSE06, plus any spin–orbit shift from r²SCAN in VASP, lined up by the atoms' potentials in each slab's middle, and followed to the interface along any field there.", "check_against_measurements": {"summary": "The barriers were compared with published measurements on 249 pairs, whatever face was measured and with a pair's two barriers related by its measured gap, and were 0.45 eV off for electrons and 0.53 for holes (root mean square), with the largest misses on wide gaps. Their differences between two substrates under one metal beat predicting none, though for electrons only narrowly without the gaps of over 5 eV, but those between two metals on one substrate didn't: they were 0.44 eV off against 0.38, though 70% of those measured at 0.2 eV or more had the right sign. The works were compared with those of 62 pairs, mostly from liquid drops on ceramics or glass and then raised by 28% (the median by which the solid metals' calculated surface energies exceed their liquids' measured surface tensions), and were 0.76 J/m² too high on average, most of all on nitrides, SiC and diamond, and their differences were worse than predicting none (1.04 against 0.54 J/m²). The dipole is unchecked. Where two metals' barriers were calculated to differ by 0.65 eV or more, the measured difference was typically a third of that, so a ranking of metals is the calculation's, and may not hold in real contacts. The 25 electron barriers that were calculated at 0.6 eV or less, with 1.5 eV or more for holes, were 0.5 eV too low on average. About a fifth of the library was added after this comparison: most of its magnets, ordered alloys and semimetals, every crystal of over 24 atoms, and those with Pr, Nd or a noble gas. Eleven electron barriers with those metals, seven of them Cr's, were then 0.77 eV off, or 0.43 without Cr on BN, which was 2.2 eV too low. Three more were stopped unfinished.", "properties": {"electron barrier": {"bar": "missed, with an error in a change of substrate of 0.63 eV, against a bar of 0.40 and 1.31 for predicting no change", "least_change_taken_as_resolved": "0.65 eV"}, "hole barrier": {"bar": "missed, with an error in a change of substrate of 0.80 eV, against a bar of 0.40 and 1.71 for predicting no change", "least_change_taken_as_resolved": "0.8 eV"}}, "failed": {"a barrier's change between two metals on one substrate": "an error of 0.44 eV, against a bar of 0.40 and 0.38 for predicting no change", "work of separation": "an error in a change of 1.04 J/m², against a bar of 0.45 and 0.54 for predicting no change"}}, "warnings": ["Nothing tests how far the two crystals would react in time, or whether this interface could be grown. Other faces, endings or oxygen contents can give very different values."], "caution": "Some of these results are doubtful; see the notes after them.", "substrate": {"formula": "MgRh2O4", "space_group": "Fd-3m", "lattice_lengths_A": [8.526, 8.526, 8.526], "face": "(100)", "cells_in_the_ending": 1, "outer_planes_before_relaxing": "RhO₂, Mg at 1.1 Å, Rh₂O₄ at 2.2 Å (the cut goes through a plane of Rh₂O₄, and leaves it partly filled, with RhO₂)", "on_the_relaxed_bare_face": "each element's outermost atom lies at a depth of 0.0 Å for O, 0.3 Å for Rh and 1.4 Å for Mg", "hse06_gap_eV": 3.12, "r2scan_rvv10_gap_without_spin_orbit_coupling_eV": 1.57, "spin_orbit_coupling_included": true, "bare_ionisation_energy_eV": 6.63, "bare_electron_affinity_eV": 3.51}, "film": {"formula": "NbC", "space_group": "Fm-3m", "lattice_lengths_A": [4.475, 4.475, 4.475], "face": "(100)", "cells_in_the_ending": 1, "outer_planes_before_relaxing": "NbC, NbC at 2.2 Å", "on_the_relaxed_bare_face": "each element's outermost atom lies at a depth of 0.0 Å for C and 0.2 Å for Nb", "note": "The lattice lengths are the unstrained crystal's, and the bare levels the strained film's.", "bare_work_function_eV": 3.81}, "fit": "4 cells of NbC(100) on 1 of MgRh₂O₄(100), with [01-1] along [011], in 36.3 Å² and 125 atoms; the film is strained by −4.7% and −4.7% in the plane and +1.4% along its normal", "values": {"electron_barrier_eV": 1.58, "hole_barrier_eV": 1.53, "work_of_separation_J_per_m2": 3.25, "shortest_distance_across_A": 1.86, "interface_dipole_eV": -1.28}, "standard_errors": {"work_of_separation_J_per_m2": 0.02, "electron_barrier_eV": 0.17, "hole_barrier_eV": 0.17, "interface_dipole_eV": 0.32, "shortest_distance_across_A": 0.01}, "definitions": {"electron_barrier_eV": "The substrate's conduction edge less the Fermi level.", "hole_barrier_eV": "The Fermi level less the substrate's valence edge.", "work_of_separation_J_per_m2": "The energy to part the interface into two relaxed slabs, with the film still strained.", "shortest_distance_across_A": "The shortest distance between an atom of the substrate and one of the film.", "interface_dipole_eV": "How far joining raises the film's levels against the substrate's, from where a common vacuum level puts them.", "standard_errors": "Rough allowances for tied endings, a field in a slab, charge in r²SCAN's bands or a semimetal's gap on the k-mesh. They aren't statistical, and leave out the method's own error."}, "search": ["the learned potential PET-MAD, with D3's dispersion, relaxed 32 placings of 2 pairs of endings, and has a work of separation of 2.85 J/m² for this one", "MgRh₂O₄ ends, before relaxing and in one cell of its face, in RhO₂, Mg at 1.1 Å, Rh₂O₄ at 2.2 Å (the cut goes through a plane of Rh₂O₄, and leaves it partly filled, with RhO₂)", "NbC ends, before relaxing and in one cell of its face, in NbC, NbC at 2.2 Å"], "other_endings": ["in the same DFT with MgRh₂O₄ ending in another arrangement of the same planes, which ranks 0.07 J/m² behind: electron barrier 1.93 eV, hole barrier 1.19 eV, dipole −1.93 eV and work of separation 3.21 J/m², with a bare ionisation energy of 6.92 eV for MgRh₂O₄ and Nb–O nearest across (its joined cell's furthest atom, of O, moved 0.34 Å; less sure, for a field in a slab, states deep in a bare slab's gap and a rearranged bare slab)", "another pair of endings ties with the first, in this ranking or in the potential's alone, so its values could have come first"], "bonding": "shortest distance across 1.86 Å (Nb–O, the film's atom first); contacts within 1.17 times their covalent radii and 0.7 Å of both atoms' shortest: Nb–O 5.5 per nm² at 1.86–1.89 Å, C–Rh 2.8 per nm² at 2.10 Å", "structure": {"cell_A": [[6.029, 0.0, 0.0], [0.0, 6.029, 0.0], [0.0, 0.0, 50.4]], "symbols": "O Rh O Mg O O Rh Rh O O Mg O O Rh Rh O O Mg O O Rh Rh O O Mg O O Rh Rh O O Mg O O Rh Rh O O Mg O O Rh Rh O O Mg O O Rh Rh O O Mg O O Rh Rh O O Mg O O Rh Rh O O Mg O O Rh Rh O O Mg O Rh O Nb C Nb C Nb C Nb C Nb C Nb C Nb C Nb C Nb C Nb C Nb C Nb C Nb C Nb C Nb C Nb C Nb C Nb C Nb C Nb C Nb C Nb C Nb C Nb C", "substrate_atoms": 77, "positions_from_the_learned_potential_A": [[4.65, 0.4, 6.61], [3.31, 1.57, 7.03], [1.82, 2.65, 7.12], [5.86, 5.99, 8.0], [3.0, 4.28, 9.09], [3.01, 1.57, 9.02], [1.51, 2.96, 8.99], [4.46, 2.94, 9.03], [6.01, 1.56, 9.11], [6.0, 4.33, 9.05], [3.0, 5.91, 10.11], [4.67, 3.01, 11.08], [1.37, 3.01, 11.09], [6.02, 4.51, 11.13], [6.03, 1.5, 11.15], [1.37, 6.03, 11.23], [4.63, 6.02, 11.23], [3.01, 3.02, 12.2], [0.0, 1.39, 13.19], [0.0, 4.64, 13.19], [4.52, -0.0, 13.27], [1.51, -0.0, 13.27], [3.01, 4.64, 13.35], [3.01, 1.39, 13.35], [-0.0, 3.01, 14.34], [1.62, -0.0, 15.32], [4.41, -0.0, 15.32], [3.01, 1.51, 15.4], [3.01, 4.52, 15.4], [4.41, 3.01, 15.48], [1.62, 3.01, 15.48], [0.0, 0.0, 16.47], [3.01, 4.41, 17.45], [3.01, 1.62, 17.45], [1.51, 3.01, 17.53], [4.52, 3.01, 17.53], [6.03, 1.62, 17.61], [6.03, 4.41, 17.61], [3.01, 6.03, 18.6], [4.64, 3.01, 19.58], [1.39, 3.01, 19.58], [-0.0, 4.52, 19.67], [-0.0, 1.51, 19.67], [1.39, 6.03, 19.75], [4.64, -0.0, 19.75], [3.01, 3.01, 20.73], [0.0, 1.39, 21.72], [0.0, 4.64, 21.72], [4.52, -0.0, 21.8], [1.51, 6.03, 21.8], [3.01, 4.64, 21.88], [3.01, 1.39, 21.88], [-0.0, 3.01, 22.86], [1.62, 6.03, 23.85], [4.41, 6.03, 23.85], [3.01, 1.51, 23.93], [3.01, 4.52, 23.93], [4.41, 3.01, 24.01], [1.62, 3.01, 24.01], [6.02, 6.02, 25.01], [3.02, 4.39, 25.98], [3.02, 1.62, 25.97], [1.52, 3.0, 26.06], [4.53, 3.0, 26.06], [0.01, 1.63, 26.17], [0.01, 4.39, 26.14], [3.08, 0.02, 27.12], [4.69, 2.98, 28.12], [1.42, 2.98, 28.1], [0.02, 4.5, 28.16], [0.04, 1.43, 28.19], [1.41, 6.0, 28.21], [4.73, 5.99, 28.11], [3.04, 3.05, 29.16], [0.13, 4.57, 30.15], [1.58, 6.03, 30.24], [3.0, 1.43, 30.17], [4.59, 2.96, 43.52], [3.09, 4.47, 43.79], [3.08, 4.47, 41.34], [4.59, 2.96, 41.41], [4.59, 2.96, 39.11], [3.08, 4.47, 39.12], [3.08, 4.47, 36.81], [4.59, 2.96, 36.86], [4.59, 2.96, 34.6], [3.08, 4.47, 34.56], [3.1, 4.45, 32.46], [4.59, 2.96, 32.21], [1.58, 2.96, 43.52], [0.07, 4.47, 43.79], [0.07, 4.47, 41.34], [1.58, 2.96, 41.41], [1.58, 2.96, 39.11], [0.07, 4.47, 39.12], [0.07, 4.47, 36.81], [1.58, 2.96, 36.86], [1.57, 2.96, 34.58], [0.07, 4.46, 34.51], [0.05, 4.45, 32.05], [1.57, 2.97, 32.27], [4.59, 5.97, 43.52], [3.09, 1.45, 43.79], [3.08, 1.45, 41.34], [4.59, 5.97, 41.41], [4.59, 5.97, 39.11], [3.08, 1.45, 39.12], [3.08, 1.45, 36.81], [4.59, 5.97, 36.86], [4.59, 5.97, 34.59], [3.08, 1.45, 34.52], [3.1, 1.46, 32.1], [4.59, 5.97, 32.28], [1.58, 5.97, 43.52], [0.07, 1.45, 43.79], [0.07, 1.45, 41.34], [1.58, 5.97, 41.41], [1.58, 5.97, 39.11], [0.07, 1.45, 39.12], [0.07, 1.45, 36.81], [1.58, 5.97, 36.85], [1.57, 5.97, 34.57], [0.07, 1.45, 34.56], [0.06, 1.47, 32.45], [1.57, 5.97, 32.32]], "relaxed_positions_A": [[4.65, 0.4, 6.61], [3.31, 1.57, 7.03], [1.82, 2.65, 7.12], [5.86, 5.99, 8.0], [3.0, 4.28, 9.09], [3.01, 1.57, 9.02], [1.51, 2.96, 8.99], [4.46, 2.94, 9.03], [6.01, 1.56, 9.11], [6.0, 4.33, 9.05], [3.0, 5.91, 10.11], [4.67, 3.01, 11.08], [1.37, 3.01, 11.09], [6.02, 4.51, 11.13], [6.03, 1.5, 11.15], [1.37, 6.03, 11.23], [4.63, 6.02, 11.23], [3.01, 3.02, 12.2], [0.0, 1.39, 13.19], [0.0, 4.64, 13.19], [4.52, 0.0, 13.27], [1.51, 0.0, 13.27], [3.01, 4.64, 13.35], [3.01, 1.39, 13.35], [0.0, 3.01, 14.34], [1.62, 0.0, 15.32], [4.41, 0.0, 15.32], [3.01, 1.51, 15.4], [3.01, 4.52, 15.4], [4.41, 3.01, 15.48], [1.62, 3.01, 15.48], [0.0, 0.0, 16.47], [3.01, 4.41, 17.45], [3.01, 1.62, 17.45], [1.51, 3.01, 17.53], [4.52, 3.01, 17.53], [6.03, 1.62, 17.61], [6.03, 4.41, 17.61], [3.01, 6.03, 18.6], [4.64, 3.01, 19.58], [1.39, 3.01, 19.58], [0.0, 4.52, 19.67], [0.0, 1.51, 19.67], [1.39, 6.03, 19.75], [4.64, 0.0, 19.75], [3.01, 3.01, 20.73], [0.0, 1.39, 21.72], [0.0, 4.64, 21.72], [4.52, 0.0, 21.8], [1.51, 6.03, 21.8], [3.01, 4.64, 21.88], [3.01, 1.39, 21.88], [0.0, 3.01, 22.86], [1.62, 6.03, 23.85], [4.41, 6.03, 23.85], [3.01, 1.51, 23.93], [3.01, 4.52, 23.93], [4.41, 3.01, 24.01], [1.62, 3.01, 24.01], [6.03, 6.03, 25.01], [3.02, 4.39, 25.97], [3.02, 1.63, 25.97], [1.52, 3.01, 26.06], [4.53, 3.0, 26.06], [0.01, 1.64, 26.17], [0.01, 4.39, 26.14], [3.08, 0.01, 27.11], [4.68, 3.0, 28.1], [1.42, 3.0, 28.09], [0.02, 4.51, 28.16], [0.03, 1.43, 28.22], [1.43, 6.0, 28.23], [4.73, 5.98, 28.12], [3.04, 3.09, 29.12], [0.14, 4.59, 30.15], [1.57, 6.07, 30.29], [3.01, 1.47, 30.17], [4.58, 2.99, 43.65], [3.08, 4.5, 43.92], [3.07, 4.49, 41.47], [4.58, 2.99, 41.54], [4.58, 2.99, 39.24], [3.07, 4.49, 39.25], [3.07, 4.5, 36.9], [4.58, 2.99, 36.99], [4.58, 2.99, 34.73], [3.07, 4.5, 34.65], [3.09, 4.48, 32.56], [4.58, 2.99, 32.31], [1.57, 2.99, 43.65], [0.06, 4.5, 43.92], [0.06, 4.49, 41.47], [1.57, 2.99, 41.54], [1.57, 2.99, 39.24], [0.06, 4.49, 39.25], [0.06, 4.49, 36.96], [1.57, 2.99, 37.0], [1.57, 2.99, 34.71], [0.06, 4.5, 34.69], [0.05, 4.5, 32.01], [1.56, 2.99, 32.43], [4.58, 6.0, 43.65], [3.08, 1.48, 43.92], [3.07, 1.48, 41.47], [4.58, 6.0, 41.54], [4.58, 6.0, 39.24], [3.07, 1.48, 39.25], [3.08, 1.48, 36.95], [4.58, 6.0, 37.0], [4.58, 6.0, 34.71], [3.07, 1.48, 34.69], [3.07, 1.47, 32.05], [4.58, 6.0, 32.44], [1.57, 6.0, 43.65], [0.06, 1.48, 43.92], [0.06, 1.48, 41.47], [1.57, 6.0, 41.54], [1.57, 6.0, 39.24], [0.06, 1.48, 39.25], [0.06, 1.48, 36.9], [1.57, 6.0, 36.98], [1.57, 6.0, 34.71], [0.06, 1.48, 34.64], [0.04, 1.5, 32.54], [1.57, 6.0, 32.39]], "largest_force_eV_per_A": 0.037}, "notes_on_the_results": {"known_limit": "Against measurements of liquid metals on crystals with a gap, this method's works of separation did worse than predicting no change. They are those of ideal, clean faces, and can be many times the measured ones, above all on diamond, SiC and nitrides. Our DFT code often warns that a k-mesh, which is shifted off Γ, lacks the crystal's symmetry. For 107 bulk crystals with that warning, the HSE06 gaps were within 0.1 eV of VASP's. Its effect on the slabs is untested. ", "warnings": ["Alone, the slab of MgRh₂O₄ has states deep in its gap, as a face that isn't fully reconstructed does. Its bare levels, the dipole and the work may therefore be far from a real surface's, and so may the line-up where the crystals hardly bond."]}, "run_times": ["structure search with the learned potential PET-MAD and D3 (125 atoms): 210 s on 16 vCPUs (Intel Xeon).", "r²SCAN+rVV10 potentials and edges of a bulk crystal in our DFT code (14 atoms): 6 s on 16 vCPUs (AMD EPYC).", "HSE06 band edges of a bulk crystal in our DFT code (14 atoms): 12 s on 16 vCPUs (AMD EPYC).", "r²SCAN+rVV10 relaxation of a slab in our DFT code, 5 runs (48 to 125 atoms): 61 to 868 s each on 16 vCPUs (AMD EPYC, Intel Xeon).", "r²SCAN+rVV10 single point of a slab in our DFT code, 5 runs (48 to 125 atoms): 35 to 292 s each on 16 vCPUs (AMD EPYC, Intel Xeon)."]}